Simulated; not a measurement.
{"formula": "RaRh2O6", "space_group": "P-31m", "property": "magnetic ground state among collinear orders", "method": {"name": "r²SCAN", "program": "dft", "known_error": "On insulators without a U in our tests, it told rightly whether a magnet has a net moment or is an antiferromagnet in 124 of 135, missed measured ordered moments by 0.4 μB on average, and gave an order to 9 of 22 that really have none."}, "notes": ["The moments are spins alone, and a site's is that within a sphere whose radius is about 0.4 of its atom's shortest bond. That holds only a third to three quarters of a 4d or 5d ion's spin.", "The values with spin–orbit coupling rest on a further run, with no atom moved and the spins started along c. All the others leave it out.", "Nearly all the compounds of Ra from which the hull is built are copies of like elements' compounds, so a missing competing phase is likelier than usual.", "The magnetic orders were compared without spin–orbit coupling, which is strong on Rh, and can change which is lowest."], "caution": "Some of these results are doubtful; see the notes after them.", "structure": {"cell": {"a": 5.245, "c": 5.758}, "sites": [["Ra", "1a", 0, 0, 0], ["Rh", "2d", "1/3", "2/3", 0.5], ["O", "6k", 0.3988, 0, 0.3105]], "relaxed_in": "r²SCAN", "starting_structure": "a guess, made by putting other elements into another crystal's structure, with its cell estimated from like compounds, by learned potentials and a fit to DFT's volumes"}, "values": {"magnetic_order": "antiferromagnetic", "kind_of_order_is_decided_in_this_method": true, "net_moment_μB_per_formula_unit": 0.0, "site_moments_μB": {"Rh": [0.47, -0.47]}, "with_spin_orbit": {"sizes_of_spin_moments_μB": {"Rh": 0.43}}, "without_it_on_the_same_k_points": {"sizes_of_spin_moments_μB": {"Rh": 0.47}}, "list_of_orders": [{"order": "the ground state's order (spins opposed in all of the Rh–Rh pairs at 3.03 Å and all at 5.74 Å)", "energy_meV_per_magnetic_atom": -12.3}, {"order": "spins opposed in all of the Rh–Rh pairs at 3.03 Å and none at 5.74 Å", "energy_meV_per_magnetic_atom": -12.1}, {"order": "no moments", "energy_meV_per_magnetic_atom": 0}]}, "ground_state": {"method": "r²SCAN", "program": "dft", "energy_above_hull_meV_per_atom": 36}, "notes_on_the_results": {"notes": ["By their coarse meshes of k-points, the list's energies can be several meV off.", "Spins are opposed in all of the Rh–Rh pairs at 3.03 Å.", "This is the lowest state found from ten collinear starts. The list's distances and energies, per Rh, are from rougher runs with fewer k-points, on the structure relaxed from parallel spins. With the two compared states relaxed and with the full k-points, this state lies 12.7 meV per Rh below the state without moments.", "Without a U, the gap in r²SCAN of a compound with moments on an open d shell can be several times too narrow."]}}